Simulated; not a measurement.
{"series": "added HX (4.2 per nm², or 6/7 for each (1×1) cell of the unreconstructed face), on α-quartz SiO₂(0001) with 9.7 geminal silanols per nm²", "what_changes": "the halogen X", "about": "These values are gathered from the members' own records, and the series may have further members that aren't given here. A pair of members is compared in the methods that have both. The methods disagree on it if two put it in opposite orders, each by more than any stated margin, and it's otherwise too close to tell if one is within that margin. Signs are counted likewise. A percentage is null where the mean size is within the margin. Agreement between methods doesn't show that they're right.", "quantities": [{"quantity": "the mean energy of HX(g) → HX(surface, split or whole), in eV", "methods_and_checks": ["r²SCAN+rVV10, on the lowest structures that a search on learned potentials and DFT's relaxations found. A mean or a change counts from the starting surface. RPBE, rev-vdW-DF2 and HSE06 are single points on the r²SCAN+rVV10 structures and lattice, and of those only rev-vdW-DF2 has dispersion. The cell keeps the untreated lattice, so a modified layer can be strained. Energies have no zero-point, thermal or spin–orbit terms, and none is a barrier. These values haven't been checked against measurements."], "members": [{"member": "F", "note": "Back bonds broken in the cell: 1. Added atoms that lie beneath a neighbour, other than H on N, O or a halogen: 0. Atoms other than H, N, O, S and halogens that lie over 1.2 Å from the starting places that they best match: 1 Si (up to 1.4 Å). Still whole: 0 of the 6 HF. New bonds to the starting surface's terminal groups aren't counted, though those can take part. A structure with no broken back bond, and no added atom beneath a neighbour, is within 0.01 eV for each added atom, which is too near to rank. Formed, and still on the surface: 5 H₂O.", "r²SCAN+rVV10": -0.78, "RPBE": -0.54, "rev-vdW-DF2": -0.69, "HSE06": -0.64}, {"member": "Cl", "note": "The added atoms lie on the surface, and break none of its back bonds. Still whole: 2 of the 6 HCl. Formed, and still on the surface: 2 H₂O (2 bonded to an atom of the surface) and 1 H₃O⁺.", "r²SCAN+rVV10": -0.37, "RPBE": -0.01, "rev-vdW-DF2": -0.33, "HSE06": -0.19}], "agreement": {"margin": 0.03, "all methods": {"on_each_member's_sign": {"agree": 1, "disagree": 0, "too_close_to_tell": 1}, "on_each_pair's_order": {"agree": 1, "disagree": 0}}, "RPBE against r²SCAN+rVV10": {"on_each_member's_sign": {"agree": 1, "disagree": 0, "too_close_to_tell": 1}, "on_each_pair's_order": {"agree": 1, "disagree": 0}, "mean_difference": 0.3, "mean_absolute_difference_as_percent_of_the_mean_size": 52.2, "mean_absolute_difference_in_changes_between_members_as_percent_of_their_mean_size": 29.3}, "rev-vdW-DF2 against r²SCAN+rVV10": {"on_each_member's_sign": {"agree": 2, "disagree": 0}, "on_each_pair's_order": {"agree": 1, "disagree": 0}, "mean_difference": 0.065, "mean_absolute_difference_as_percent_of_the_mean_size": 11.3, "mean_absolute_difference_in_changes_between_members_as_percent_of_their_mean_size": 12.2}, "HSE06 against r²SCAN+rVV10": {"on_each_member's_sign": {"agree": 2, "disagree": 0}, "on_each_pair's_order": {"agree": 1, "disagree": 0}, "mean_difference": 0.16, "mean_absolute_difference_as_percent_of_the_mean_size": 27.8, "mean_absolute_difference_in_changes_between_members_as_percent_of_their_mean_size": 9.8}}}, {"quantity": "the rise of the vacuum level over the slab's inside, in eV", "methods_and_checks": [{"for": ["F"], "about": "r²SCAN+rVV10, on the lowest structures that a search on learned potentials and DFT's relaxations found. A mean or a change counts from the starting surface. RPBE, rev-vdW-DF2 and HSE06 are single points on the r²SCAN+rVV10 structures and lattice, and of those only rev-vdW-DF2 has dispersion. The cell keeps the untreated lattice, so a modified layer can be strained. Energies have no zero-point, thermal or spin–orbit terms, and none is a barrier. These values haven't been checked against measurements. A rebuilt layer's shift of levels depends on the structure that its search ended in, which all the methods share. In 76 such layers a second search moved it by a mean 22% (0.24 eV) in r²SCAN+rVV10, and by up to 2 eV, with a change of sign. It moved 78 plain overlayers' shifts by a mean 4%, and seven of those by 0.05 to 0.5 eV."}, {"for": ["Cl"], "about": "r²SCAN+rVV10, on the lowest structures that a search on learned potentials and DFT's relaxations found. A mean or a change counts from the starting surface. RPBE, rev-vdW-DF2 and HSE06 are single points on the r²SCAN+rVV10 structures and lattice, and of those only rev-vdW-DF2 has dispersion. The cell keeps the untreated lattice, so a modified layer can be strained. Energies have no zero-point, thermal or spin–orbit terms, and none is a barrier. These values haven't been checked against measurements."}], "members": [{"member": "F", "r²SCAN+rVV10": -0.49, "RPBE": -0.47, "rev-vdW-DF2": -0.49, "HSE06": -0.47}, {"member": "Cl", "r²SCAN+rVV10": 0.78, "RPBE": 0.81, "rev-vdW-DF2": 0.75, "HSE06": 0.8}], "agreement": {"margin": 0.03, "all methods": {"on_each_member's_sign": {"agree": 2, "disagree": 0}, "on_each_pair's_order": {"agree": 1, "disagree": 0}}, "RPBE against r²SCAN+rVV10": {"on_each_member's_sign": {"agree": 2, "disagree": 0}, "on_each_pair's_order": {"agree": 1, "disagree": 0}, "mean_difference": 0.025, "mean_absolute_difference_as_percent_of_the_mean_size": 3.9, "mean_absolute_difference_in_changes_between_members_as_percent_of_their_mean_size": 0.8}, "rev-vdW-DF2 against r²SCAN+rVV10": {"on_each_member's_sign": {"agree": 2, "disagree": 0}, "on_each_pair's_order": {"agree": 1, "disagree": 0}, "mean_difference": -0.015, "mean_absolute_difference_as_percent_of_the_mean_size": 2.4, "mean_absolute_difference_in_changes_between_members_as_percent_of_their_mean_size": 2.4}, "HSE06 against r²SCAN+rVV10": {"on_each_member's_sign": {"agree": 2, "disagree": 0}, "on_each_pair's_order": {"agree": 1, "disagree": 0}, "mean_difference": 0.02, "mean_absolute_difference_as_percent_of_the_mean_size": 3.1, "mean_absolute_difference_in_changes_between_members_as_percent_of_their_mean_size": 0.0}}}, {"quantity": "the energy to take off H₂O(g), in eV", "methods_and_checks": ["r²SCAN+rVV10. Each value is one local removal from the lowest structure that a search found, with ligands from within 5 Å. What stays behind was only relaxed, so a value is an upper bound, and can jump by several eV between members with the atom that was within reach and how well its hole heals. All the methods share those structures, so their agreement doesn't make such a jump a trend in etching. None has been checked against a measurement. RPBE, rev-vdW-DF2 and HSE06 are single points on the r²SCAN+rVV10 structures and lattice, and of those only rev-vdW-DF2 has dispersion. The cell keeps the untreated lattice, so a modified layer can be strained. Energies have no zero-point, thermal or spin–orbit terms, and none is a barrier."], "members": [{"member": "F", "note": "Bonds cut: none. It had 2 of its 2 ligands already.", "r²SCAN+rVV10": 0.59, "RPBE": 0.35, "rev-vdW-DF2": 0.57, "HSE06": 0.48}, {"member": "Cl", "note": "Bonds cut: 1 Si–O and 1 Cl–H. It had 1 of its 2 ligands, and took 1 from other atoms.", "r²SCAN+rVV10": 0.97, "RPBE": 0.68, "rev-vdW-DF2": 0.95, "HSE06": 0.86}], "agreement": {"margin": 0.03, "all methods": {"on_each_member's_sign": {"agree": 2, "disagree": 0}, "on_each_pair's_order": {"agree": 1, "disagree": 0}}, "RPBE against r²SCAN+rVV10": {"on_each_member's_sign": {"agree": 2, "disagree": 0}, "on_each_pair's_order": {"agree": 1, "disagree": 0}, "mean_difference": -0.265, "mean_absolute_difference_as_percent_of_the_mean_size": 34.0, "mean_absolute_difference_in_changes_between_members_as_percent_of_their_mean_size": 13.2}, "rev-vdW-DF2 against r²SCAN+rVV10": {"on_each_member's_sign": {"agree": 2, "disagree": 0}, "on_each_pair's_order": {"agree": 1, "disagree": 0}, "mean_difference": -0.02, "mean_absolute_difference_as_percent_of_the_mean_size": 2.6, "mean_absolute_difference_in_changes_between_members_as_percent_of_their_mean_size": 0.0}, "HSE06 against r²SCAN+rVV10": {"on_each_member's_sign": {"agree": 2, "disagree": 0}, "on_each_pair's_order": {"agree": 1, "disagree": 0}, "mean_difference": -0.11, "mean_absolute_difference_as_percent_of_the_mean_size": 14.1, "mean_absolute_difference_in_changes_between_members_as_percent_of_their_mean_size": 0.0}}}]}